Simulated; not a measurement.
{"material": "R-3m Ca₂AsI(10-14) on I-43d Th₃P₄(100)", "family": "junctions of semiconductors and insulators", "design": {"substrate": "Th3P4", "film": "Ca2AsI", "fit": 1}, "method": "One abrupt interface between two stoichiometric slabs in vacuum, at 0 K, with the film strained to the substrate. Indices are on the axes of each space group's standard setting. Each crystal was relaxed beforehand in r²SCAN+rVV10 in VASP. The learned potential PET-MAD ranked its faces and endings, and with D3 chose the arrangement, and but for magnetic metals and some other magnets set the film's thinning and inner displacements and each slab's far face, which DFT holds as they are. r²SCAN+rVV10 in our DFT code (PAW, 480 eV, dipole correction) relaxed up to 6 Å on each side of the interface, and the same atoms of each slab alone, for up to three pairs of endings. The values are those of the pair with the highest work of separation less the cost of its two cuts, which is the potential's less what the bare slabs gain in DFT. Band edges are those of the unstrained bulk crystals in HSE06, plus any spin–orbit shift from r²SCAN in VASP, lined up by the atoms' potentials in each slab's middle, and followed to the interface along any field there.", "check_against_measurements": {"summary": "The valence offsets were compared with published measurements on 103 pairs, whatever face was measured, and the conduction offsets on 40, many of them derived from measured gaps. They were 0.91 and 0.93 eV off (root mean square). Half of the valence offsets were within 0.38 eV, but 19 missed by over 1 eV, and the worst by 3.9 eV. Sorted afterwards, those with a face that is said to be made neutral by a partly filled plane, or with a warning of a field, did no better than predicting no change, and those with a gap of over 6 eV were about 1.2 eV off. The work and the dipole are unchecked. About a fifth of the library was added after this comparison: most of its magnets, ordered alloys and semimetals, every crystal of over 24 atoms, and those with Pr, Nd or a noble gas.", "properties": {"valence offset": {"bar": "missed, with a mean error in a change of 0.92 eV, against a bar of 0.35 and 1.76 for predicting no change", "least_change_taken_as_resolved": "0.95 eV"}, "conduction offset": {"bar": "missed, with a mean error in a change of 0.70 eV, against a bar of 0.35 and 1.42 for predicting no change", "least_change_taken_as_resolved": "0.95 eV"}}}, "known_limit": "Our DFT code often warns that a k-mesh, which is shifted off Γ, lacks the crystal's symmetry. For 107 bulk crystals with that warning, the HSE06 gaps were within 0.1 eV of VASP's. Its effect on the slabs is untested.", "warnings": ["Nothing tests how far the two crystals would react in time, or whether this interface could be grown. Other faces, endings or oxygen contents can give very different values."], "caution": "Some of these results are doubtful; see the notes after them.", "substrate": {"formula": "Th3P4", "space_group": "I-43d", "lattice_lengths_A": [8.649, 8.649, 8.649], "face": "(100)", "cells_in_the_ending": 1, "outer_planes_before_relaxing": "Th, P₂ at 0.7 Å, Th at 1.1 Å, P₂ at 1.5 Å (the cut goes through a plane of Th₂, and leaves it partly filled, with Th)", "on_the_relaxed_bare_face": "each element's outermost atom lies at a depth of 0.0 Å for Th and 0.2 Å for P", "hse06_gap_eV": 0.55, "r2scan_rvv10_gap_without_spin_orbit_coupling_eV": 0.49, "spin_orbit_coupling_included": true, "bare_ionisation_energy_eV": 3.92, "bare_electron_affinity_eV": 3.38}, "film": {"formula": "Ca2AsI", "space_group": "R-3m", "lattice_lengths_A": [4.372, 4.372, 22.211], "face": "(10-14)", "cells_in_the_ending": 1, "outer_planes_before_relaxing": "CaAsI, Ca at 0.5 Å", "on_the_relaxed_bare_face": "each element's outermost atom lies at a depth of 0.0 Å for I, 0.0 Å for Ca and 0.1 Å for As", "note": "The lattice lengths are the unstrained crystal's, and the bare levels the strained film's.", "hse06_gap_eV": 2.1, "r2scan_rvv10_gap_without_spin_orbit_coupling_eV": 1.8, "spin_orbit_coupling_included": true, "bare_ionisation_energy_eV": 4.22, "bare_electron_affinity_eV": 2.12}, "fit": "2 cells of Ca₂AsI(10-14) on 1 of Th₃P₄(100), with [20-2-1] along [001], in 74.8 Å² and 125 atoms; the film is strained by −1.1% and −3.5% in the plane and +1.3% along its normal", "values": {"valence_offset_eV": -0.34, "conduction_offset_eV": 1.22, "work_of_separation_J_per_m2": 1.12, "shortest_distance_across_A": 2.93, "interface_dipole_eV": -0.04, "alignment": "straddling (type I), with the lower conduction edge in Th₃P₄ and the higher valence edge in Th₃P₄"}, "standard_errors": {}, "definitions": {"valence_offset_eV": "The film's valence edge less the substrate's.", "conduction_offset_eV": "The film's conduction edge less the substrate's.", "work_of_separation_J_per_m2": "The energy to part the interface into two relaxed slabs, with the film still strained.", "shortest_distance_across_A": "The shortest distance between an atom of the substrate and one of the film.", "interface_dipole_eV": "How far joining raises the film's levels against the substrate's, from where a common vacuum level puts them."}, "search": ["the learned potential PET-MAD, with D3's dispersion, relaxed 32 placings, and has a work of separation of 1.10 J/m² for this one", "Th₃P₄ ends, before relaxing and in one cell of its face, in Th, P₂ at 0.7 Å, Th at 1.1 Å, P₂ at 1.5 Å (the cut goes through a plane of Th₂, and leaves it partly filled, with Th)", "Ca₂AsI ends, before relaxing and in one cell of its face, in CaAsI, Ca at 0.5 Å"], "other_endings": [], "bonding": "shortest distance across 2.93 Å (As–Th, the film's atom first); contacts within 1.17 times their covalent radii and 0.7 Å of both atoms' shortest: As–Th 4.0 per nm² at 2.93–3.60 Å, Ca–P 8.0 per nm² at 2.94–3.18 Å, Ca–Th 2.7 per nm² at 3.42–3.53 Å, I–Th 1.3 per nm² at 3.61 Å", "structure": {"cell_A": [[8.649, 0.0, 0.0], [0.0, 8.649, 0.0], [0.0, 0.0, 56.0]], "symbols": "Th P P Th P P Th Th P P Th P P Th Th P P Th P P Th Th P P Th P P Th Th P P Th P P Th Th P P Th P P Th Th P P Th P P Th Th P P Th P P Th Th P P Th P P Th Th P P Th P P Th Th P P Th P P Th Ca As I Ca Ca As I Ca Ca As I Ca Ca As I Ca Ca As I Ca Ca As I Ca Ca As I Ca Ca As I Ca Ca As I Ca Ca As I Ca Ca As I Ca Ca As I Ca", "substrate_atoms": 77, "positions_from_the_learned_potential_A": [[4.01, 1.07, 7.24], [1.47, 1.74, 7.6], [3.3, 7.07, 7.41], [2.15, 4.5, 8.21], [8.04, 4.97, 8.48], [4.91, 3.61, 8.32], [7.56, 2.2, 9.11], [5.56, 6.39, 9.07], [7.95, 8.01, 9.73], [4.98, 0.6, 9.78], [2.08, 8.62, 10.12], [1.49, 2.85, 10.62], [2.86, 5.87, 10.6], [8.64, 5.42, 11.27], [4.31, 3.22, 11.25], [5.81, 5.82, 11.89], [7.16, 2.82, 11.88], [6.49, 8.65, 12.31], [3.65, 0.68, 12.72], [0.68, 7.97, 12.72], [3.24, 6.49, 13.4], [1.08, 2.16, 13.4], [3.65, 3.65, 14.08], [0.68, 5.0, 14.08], [6.49, 4.32, 14.48], [5.81, 7.17, 14.89], [7.17, 1.48, 14.89], [4.32, 1.08, 15.57], [0.0, 7.57, 15.57], [1.48, 1.48, 16.24], [2.84, 7.17, 16.24], [2.16, 4.32, 16.65], [7.97, 5.0, 17.05], [5.0, 3.65, 17.05], [7.57, 2.16, 17.73], [5.41, 6.49, 17.73], [7.97, 7.97, 18.41], [5.0, 0.68, 18.41], [2.16, 0.0, 18.81], [1.48, 2.84, 19.21], [2.84, 5.81, 19.21], [0.0, 5.41, 19.89], [4.32, 3.24, 19.89], [5.81, 5.81, 20.57], [7.17, 2.84, 20.57], [6.49, 0.0, 20.97], [3.65, 0.68, 21.37], [0.68, 7.97, 21.37], [3.24, 6.49, 22.05], [1.08, 2.16, 22.05], [3.65, 3.65, 22.73], [0.68, 5.0, 22.73], [6.49, 4.32, 23.13], [5.81, 7.17, 23.54], [7.17, 1.48, 23.54], [4.32, 1.08, 24.22], [0.0, 7.57, 24.22], [1.48, 1.48, 24.89], [2.84, 7.17, 24.89], [2.14, 4.34, 25.3], [7.99, 4.99, 25.79], [4.98, 3.66, 25.71], [7.58, 2.15, 26.38], [5.41, 6.48, 26.37], [7.96, 7.95, 27.0], [4.97, 0.68, 26.98], [2.17, 8.6, 27.4], [1.55, 2.84, 27.79], [2.78, 5.85, 27.9], [8.64, 5.28, 28.68], [4.36, 3.39, 28.5], [5.76, 5.87, 29.28], [7.16, 2.72, 29.31], [6.37, 8.62, 29.41], [3.75, 1.01, 30.01], [0.41, 7.76, 30.0], [1.08, 1.79, 30.38], [6.95, 4.76, 48.72], [0.08, 2.6, 48.68], [4.45, 2.6, 48.76], [1.96, 0.44, 48.41], [0.3, 2.6, 45.77], [2.17, 0.44, 45.52], [6.49, 0.44, 45.48], [4.04, 2.6, 45.29], [2.36, 4.76, 42.63], [4.24, 2.6, 42.37], [8.56, 2.6, 42.37], [6.11, 0.43, 42.11], [4.42, 2.6, 39.46], [6.3, 0.44, 39.2], [1.97, 0.44, 39.2], [8.17, 2.6, 38.94], [6.43, 4.8, 36.3], [8.36, 2.64, 36.11], [4.01, 2.6, 36.05], [1.58, 0.43, 35.83], [8.22, 2.74, 33.31], [1.49, 4.47, 31.73], [6.06, 0.33, 32.94], [3.72, 2.5, 32.64], [6.95, 0.44, 48.72], [0.08, 6.93, 48.68], [4.45, 6.92, 48.76], [1.96, 4.76, 48.41], [0.3, 6.93, 45.77], [2.17, 4.76, 45.52], [6.49, 4.76, 45.48], [4.04, 6.92, 45.29], [2.36, 0.44, 42.63], [4.24, 6.93, 42.37], [8.56, 6.92, 42.37], [6.11, 4.76, 42.11], [4.42, 6.93, 39.46], [6.3, 4.76, 39.2], [1.97, 4.76, 39.2], [8.17, 6.92, 38.94], [6.48, 0.4, 36.29], [8.38, 6.89, 35.93], [3.99, 6.93, 36.14], [1.59, 4.78, 35.94], [8.61, 6.93, 32.85], [1.63, 0.6, 33.02], [5.85, 4.83, 33.08], [3.1, 6.83, 30.75]], "relaxed_positions_A": [[4.01, 1.07, 7.24], [1.47, 1.74, 7.6], [3.3, 7.07, 7.41], [2.15, 4.5, 8.21], [8.04, 4.97, 8.48], [4.91, 3.61, 8.32], [7.56, 2.2, 9.11], [5.56, 6.39, 9.07], [7.95, 8.01, 9.73], [4.98, 0.6, 9.78], [2.08, 8.62, 10.12], [1.49, 2.85, 10.62], [2.86, 5.87, 10.6], [8.64, 5.42, 11.27], [4.31, 3.22, 11.25], [5.81, 5.82, 11.89], [7.16, 2.82, 11.88], [6.49, 8.65, 12.31], [3.65, 0.68, 12.72], [0.68, 7.97, 12.72], [3.24, 6.49, 13.4], [1.08, 2.16, 13.4], [3.65, 3.65, 14.08], [0.68, 5.0, 14.08], [6.49, 4.32, 14.48], [5.81, 7.17, 14.89], [7.17, 1.48, 14.89], [4.32, 1.08, 15.57], [0.0, 7.57, 15.57], [1.48, 1.48, 16.24], [2.84, 7.17, 16.24], [2.16, 4.32, 16.65], [7.97, 5.0, 17.05], [5.0, 3.65, 17.05], [7.57, 2.16, 17.73], [5.41, 6.49, 17.73], [7.97, 7.97, 18.41], [5.0, 0.68, 18.41], [2.16, 0.0, 18.81], [1.48, 2.84, 19.21], [2.84, 5.81, 19.21], [0.0, 5.41, 19.89], [4.32, 3.24, 19.89], [5.81, 5.81, 20.57], [7.17, 2.84, 20.57], [6.49, 0.0, 20.97], [3.65, 0.68, 21.37], [0.68, 7.97, 21.37], [3.24, 6.49, 22.05], [1.08, 2.16, 22.05], [3.65, 3.65, 22.73], [0.68, 5.0, 22.73], [6.49, 4.32, 23.13], [5.81, 7.17, 23.54], [7.17, 1.48, 23.54], [4.32, 1.08, 24.22], [0.0, 7.57, 24.22], [1.48, 1.48, 24.89], [2.84, 7.17, 24.89], [2.14, 4.34, 25.31], [7.98, 5.01, 25.76], [5.01, 3.64, 25.71], [7.58, 2.16, 26.39], [5.41, 6.49, 26.38], [7.96, 7.94, 27.01], [4.97, 0.7, 27.01], [2.16, 8.58, 27.42], [1.53, 2.83, 27.8], [2.81, 5.82, 27.9], [8.65, 5.28, 28.7], [4.36, 3.35, 28.51], [5.77, 5.87, 29.28], [7.18, 2.72, 29.34], [6.4, 8.61, 29.42], [3.75, 0.99, 30.04], [0.45, 7.77, 30.02], [1.1, 1.81, 30.46], [6.95, 4.77, 48.77], [0.08, 2.61, 48.73], [4.45, 2.61, 48.81], [1.96, 0.45, 48.46], [0.3, 2.61, 45.82], [2.17, 0.45, 45.57], [6.49, 0.44, 45.53], [4.04, 2.61, 45.34], [2.36, 4.77, 42.68], [4.24, 2.61, 42.42], [8.56, 2.61, 42.42], [6.11, 0.44, 42.16], [4.42, 2.61, 39.51], [6.3, 0.45, 39.25], [1.97, 0.44, 39.25], [8.17, 2.61, 38.99], [6.44, 4.81, 36.34], [8.37, 2.65, 36.17], [4.0, 2.61, 36.1], [1.58, 0.43, 35.87], [8.23, 2.71, 33.39], [1.52, 4.46, 31.86], [6.07, 0.32, 32.99], [3.74, 2.48, 32.7], [6.95, 0.45, 48.77], [0.08, 6.93, 48.73], [4.45, 6.93, 48.81], [1.96, 4.77, 48.46], [0.3, 6.93, 45.82], [2.17, 4.77, 45.57], [6.49, 4.77, 45.53], [4.04, 6.93, 45.34], [2.36, 0.45, 42.68], [4.24, 6.93, 42.42], [8.56, 6.93, 42.42], [6.11, 4.77, 42.16], [4.42, 6.93, 39.51], [6.3, 4.77, 39.25], [1.97, 4.77, 39.25], [8.17, 6.93, 38.99], [6.49, 0.4, 36.33], [8.38, 6.89, 35.99], [3.99, 6.94, 36.18], [1.6, 4.79, 35.92], [8.63, 6.93, 32.88], [1.66, 0.6, 33.07], [5.88, 4.81, 33.09], [3.12, 6.81, 30.77]], "largest_force_eV_per_A": 0.015}, "notes_on_the_results": {"warnings": ["Th₃P₄'s bare levels, and so the dipole, are those of its partly filled plane, and may be far from a real surface's. So may the line-up, where the crystals hardly bond.", "The joined cell has rearranged, moving an atom of Ca in Ca₂AsI by 2.0 Å, and another search could end elsewhere.", "The crystals have begun to react or mix, and the values include that. These atoms have lost at least half of their shortest bonds to their own crystal, and are bonded to the other: 1 Ca of Ca₂AsI (from I to P)."]}, "run_times": ["structure search with the learned potential PET-MAD and D3 (125 atoms): 197 s on 16 vCPUs (Intel Xeon).", "r²SCAN+rVV10 potentials and edges of a bulk crystal in our DFT code, 2 runs (4 to 14 atoms): 8 to 12 s each on 16 vCPUs (AMD EPYC).", "HSE06 band edges of a bulk crystal in our DFT code, 2 runs (4 to 14 atoms): 9 to 38 s each on 16 vCPUs (AMD EPYC).", "r²SCAN+rVV10 relaxation of a slab in our DFT code, 3 runs (48 to 125 atoms): 67 to 529 s each on 16 vCPUs (AMD EPYC, Intel Xeon).", "r²SCAN+rVV10 single point of a slab in our DFT code, 3 runs (48 to 125 atoms): 38 to 293 s each on 16 vCPUs (AMD EPYC)."]}